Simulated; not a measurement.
{"property": "segregation of a dopant, solute or vacancy to a planar fault", "host": "GaAs", "host_structure": "zinc-blende", "fault": "intrinsic stacking fault on (1 1 1)", "guest": "Te on a site of As, at a charge of +1", "series": ["Guests on sites of As at the intrinsic stacking fault on (1 1 1) in zinc-blende GaAs"], "definition": "A segregation energy is that of the cell with the guest at a site, less that with it at the reference, 12.7 Å from the fault's middle. A negative one means that the fault binds the guest. The cell has a uniform background of opposite charge, and no free carriers. The record is for this charge alone, which needn't be the stable one. The fault is polar: in r²SCAN an electron's potential energy steps by +0.002 eV across it, as the height rises towards the cation face. So a positive guest lies 0.002 eV higher anywhere below the fault, until free carriers screen the step. Its energies are shifted to count from the crystal on the other side, with the repeated cell's own field taken out. Every method takes r²SCAN's step, so they agree more than they otherwise would. ", "method": "r²SCAN in VASP 6.6.1, with plane waves and PAW, in a fixed periodic cell of 192 sites, in which the faults lie 26 Å apart and the guest 13.9 Å from its images. The learned potential PET-MAD, which knows no charge, relaxed 20 starts, with the guest or its neighbours pushed off each site. r²SCAN relaxed every atom, from each ideal site, shaken and without symmetry. It took the PAW files As, Ga and Te_GW, and our own optimiser moved the atoms. Any Bader charges are critic2's, on VASP's grid, and any moments are within the PAW spheres. The plane waves had a cutoff of 350 eV, with Gaussian smearing of 0.01 eV, and energies are taken to zero width. The k-mesh was 2×2×1, shifted off Γ. Each final structure was run with and without spin, unless it had closed shells and a gap of over 0.4 eV, and the lower state kept. HSE06 and PBEsol repeated the main sites as single points on r²SCAN's structures, at 350 and 350 eV. The structures were scaled by 1.002 for PBEsol, which brings the pure host to that functional's own volume. HSE06 began from r²SCAN's spin, at the one k-point (¼, ¼, ¼) and with a coarser grid for the orbitals, and its energies add r²SCAN's change from those to its own mesh and grid. There is no spin–orbit coupling, and no vibration or temperature. Neighbours are listed out to 3.00 Å, or to 1.22 times the nearest one's distance if that is more. The clean fault's and the perfect crystal's values are from smaller cells, with their own meshes and cutoffs. VASP's warning BRMIX is harmless where it comes from starting a charged cell with neutral atoms' densities.", "known_errors": "No segregation energy has been checked against a measurement. Wider or longer cells moved ten guests' energies by 0.003 eV (3%) on average, and at most by 0.019. A search with about three times the starts, and harder shakes, changed one of 32 cases drawn at random by over 0.01 eV: an interstitial H, by 0.08. None of those guests had a lone pair. Any checks and tests that are quoted were made in another program, our DFT code, on like cells. On 33 cases in semiconductors, the two programs' segregation energies differed on average by 0.005 eV (2%) in r²SCAN and 0.004 (2%) in HSE06, and at most by 0.04 of 1.5 eV.", "segregation_energy_on_the_site_nearest_the_fault's_middle_eV": {"r2SCAN": -0.046, "HSE06": -0.038, "PBEsol": -0.044}, "agreement": "The methods agree on the sign. They span 0.008, or 19% of their mean size.", "sites": [{"height_ang": -0.41, "segregation_energy_eV": {"r2SCAN": -0.046, "HSE06": -0.038, "PBEsol": -0.044}, "r2SCAN": {"without_the_guest": {"stacking": "hexagonal", "neighbours_ang": "3 Ga at 2.459, 1 Ga at 2.467"}, "neighbours_ang": "3 Ga at 2.689, 1 Ga at 2.697", "move_off_the_site_ang": 0.0, "bader_charge_e": -0.5, "gap_on_a_mesh_that_misses_the_band_edges_eV": 1.7}}, {"height_ang": 2.88, "segregation_energy_eV": {"r2SCAN": -0.032, "HSE06": -0.028, "PBEsol": -0.029}, "r2SCAN": {"without_the_guest": {"stacking": "hexagonal", "neighbours_ang": "3 Ga at 2.457, 1 Ga at 2.467"}, "neighbours_ang": "3 Ga at 2.686, 1 Ga at 2.696", "move_off_the_site_ang": 0.0, "bader_charge_e": -0.5, "gap_on_a_mesh_that_misses_the_band_edges_eV": 1.7}}, {"height_ang": -3.7, "segregation_energy_eV": {"r2SCAN": -0.012}, "r2SCAN": {"without_the_guest": {"stacking": "cubic", "neighbours_ang": "4 Ga at 2.457"}, "neighbours_ang": "4 Ga at 2.686", "move_off_the_site_ang": 0.0, "bader_charge_e": -0.5, "gap_on_a_mesh_that_misses_the_band_edges_eV": 1.68}}, {"height_ang": -10.25, "segregation_energy_eV": {"r2SCAN": 0.002}, "r2SCAN": {"without_the_guest": {"stacking": "cubic", "neighbours_ang": "4 Ga at 2.456"}, "neighbours_ang": "4 Ga at 2.685", "move_off_the_site_ang": 0.0, "bader_charge_e": -0.5, "gap_on_a_mesh_that_misses_the_band_edges_eV": 1.65}}, {"height_ang": 12.7, "role": "the reference", "stands_at_eV": 0.0, "r2SCAN": {"without_the_guest": {"stacking": "cubic", "neighbours_ang": "4 Ga at 2.456"}, "neighbours_ang": "4 Ga at 2.685", "move_off_the_site_ang": 0.0, "bader_charge_e": -0.5, "gap_on_a_mesh_that_misses_the_band_edges_eV": 1.64}}], "clean_fault_r2SCAN": {"energy_mJ_per_m2": 51.6, "expansion_along_the_normal_ang": 0.034, "volume_for_each_site_ang3": 22.84}, "perfect_crystal_r2SCAN": {"space_group": "F-43m (216)", "unstrained_cell_to_which_the_indices_refer": {"a_ang": 5.672, "b_ang": 5.672, "c_ang": 5.672, "alpha": 90.0, "beta": 90.0, "gamma": 90.0}, "bulk_modulus_at_fixed_shape_and_sites_GPa": 74, "unstrained_gap_on_its_own_denser_mesh_eV": 0.98}, "structures_r2SCAN": {"about": "The atoms are those nearest the guest, in Å from it, with z along the fault's normal.", "cell_ang": [[12.032, -6.947, 0.0], [0.0, 13.893, 0.0], [0.0, 0.0, 26.231]], "at_a_height_of_-0.41_ang": ["Te 0.000 0.000 0.000", "Ga 2.192 1.265 0.908", "Ga 0.001 -2.531 0.909", "Ga -2.192 1.266 0.910", "Ga 0.002 0.001 -2.697", "As -2.033 -3.504 -0.002", "As -4.051 -0.010 -0.001", "As 2.019 3.514 -0.001", "As -2.016 3.515 -0.001", "As 4.053 -0.009 -0.001", "As 2.035 -3.505 -0.002", "As -2.034 1.176 -3.320", "As 0.002 -2.350 -3.321", "As 2.037 1.175 -3.321", "As 2.025 1.169 3.341", "As 0.001 -2.338 3.341", "As -2.024 1.169 3.342", "Ga 0.001 0.000 4.114"], "at_the_reference": ["Te 0.000 0.000 0.000", "Ga -2.190 -1.264 0.902", "Ga 0.000 2.529 0.901", "Ga 2.190 -1.264 0.901", "Ga 0.000 0.000 -2.687", "As -2.017 -3.512 -0.006", "As 2.033 3.504 -0.007", "As 4.051 0.009 -0.007", "As 2.017 -3.512 -0.006", "As -4.051 0.009 -0.006", "As -2.033 3.504 -0.006", "As -2.036 1.175 -3.306", "As 2.035 1.175 -3.306", "As 0.000 -2.351 -3.306", "As 2.017 -1.164 3.323", "As -2.019 -1.164 3.323", "As -0.001 2.331 3.322"]}, "run_times": ["r²SCAN relaxation of the perfect crystal, in VASP (2 atoms): 119 s on 16 vCPUs (AMD EPYC).", "r²SCAN relaxation of a fault, with single points of it and of the perfect crystal, in VASP, 2 runs (16 to 28 atoms): 490 to 1,175 s each on 32 vCPUs (AMD EPYC).", "a search of a guest's sites and forms on the learned potential PET-MAD (192 atoms): 78 s on 16 vCPUs (AMD EPYC).", "r²SCAN runs of the wide cell without a guest, in VASP, 2 runs (192 atoms): 684 to 1,644 s each on 32 vCPUs (AMD EPYC).", "r²SCAN relaxation and single point of a guest at one site, in VASP, 5 runs (192 atoms): 1,567 to 2,399 s each on 32 vCPUs (AMD EPYC, Intel Xeon).", "HSE06 single points on r²SCAN's structures, in VASP, 3 runs (192 atoms): 2,296 to 2,771 s each on 32 vCPUs (AMD EPYC, Intel Xeon).", "PBEsol search for the perfect crystal's volume, in VASP (2 atoms): 22 s on 16 vCPUs (Intel Xeon).", "PBEsol single points on r²SCAN's structures, in VASP, 3 runs (192 atoms): 194 to 310 s each on 32 vCPUs (AMD EPYC, Intel Xeon)."]}